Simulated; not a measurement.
{"series": "Core-level shifts of Cu in silicon", "what_changes": "its site, its partner and the charge", "about": "These values are gathered from the members' own records, and the series may have further members that aren't given here. A pair of members is compared in the methods that have both. The methods disagree on it if two put it in opposite orders, each by more than any stated margin, and it's otherwise too close to tell if one is within that margin. Signs are counted likewise. A percentage is null where the mean size is within the margin. Agreement between methods doesn't show that they're right.", "quantities": [{"quantity": "its Cu 2p shift, against the line of Cu_i(+1) in the same crystal, in eV", "methods_and_checks": ["Each is a ΔSCF shift in VASP, with a whole core hole, on r²SCAN's structure in a cell of 216 sites, and is positive for a higher binding energy. A small v is a vacancy. This method missed its lab check: r²SCAN's shifts of hosts' atoms were a mean 56% off those measured for the same bonds at surfaces, at interfaces and in films, mostly too large at charged defects and too small at neutral ones, and its shifts of guests were 89% off. That of Si–H in silicon had the wrong sign, and no metal's line was checked. With one k-point, atoms that should be alike beside a deep defect in silicon can differ in their places and shifts, and the most shifted of them is the one given. "], "members": [{"member": "Al_Si–Cu_i(0)", "note": "The Cu has 1 Al at 2.37 Å and 9 Si at 2.48 to 2.85 Å.", "r²SCAN": -0.56, "HSE06": -0.57, "PBEsol": -0.52}, {"member": "B_Si–Cu_i(0)", "note": "The Cu has 1 B at 2.10 Å and 9 Si at 2.47 to 2.90 Å.", "r²SCAN": -0.34, "HSE06": -0.36, "PBEsol": -0.29}, {"member": "Ga_Si–Cu_i(0)", "note": "The Cu has 1 Ga at 2.39 Å and 9 Si at 2.47 to 2.81 Å.", "r²SCAN": -0.6, "HSE06": -0.6, "PBEsol": -0.57}, {"member": "Ge_Si–Cu_i(+1)", "note": "The Cu has 9 Si at 2.41 to 2.76 Å and 1 Ge at 2.78 Å.", "r²SCAN": -0.04, "HSE06": -0.03, "PBEsol": -0.04}, {"member": "In_Si–Cu_i(0)", "note": "The Cu has 9 Si at 2.41 to 2.85 Å and 1 In at 2.69 Å.", "r²SCAN": -0.51, "HSE06": -0.52, "PBEsol": -0.48}, {"member": "Sn_Si–Cu_i(+1)", "note": "The Cu has 9 Si at 2.43 to 2.78 Å and 1 Sn at 2.77 Å.", "r²SCAN": -0.07, "HSE06": -0.07, "PBEsol": -0.07}, {"member": "Zn_Si–Cu_i(-1)", "note": "The Cu has 1 Zn at 2.30 Å and 9 Si at 2.51 to 2.89 Å.", "r²SCAN": -1.11, "HSE06": -1.14, "PBEsol": -1.03}], "agreement": {"margin": 0.1, "all methods": {"on_each_member's_sign": {"agree": 5, "disagree": 0, "too_close_to_tell": 2}, "on_each_pair's_order": {"agree": 17, "disagree": 0, "too_close_to_tell": 4}}, "HSE06 against r²SCAN": {"on_each_member's_sign": {"agree": 5, "disagree": 0, "too_close_to_tell": 2}, "on_each_pair's_order": {"agree": 17, "disagree": 0, "too_close_to_tell": 4}, "mean_difference": -0.00857, "mean_absolute_difference_as_percent_of_the_mean_size": 2.5, "mean_absolute_difference_in_changes_between_members_as_percent_of_their_mean_size": 3.8}, "PBEsol against r²SCAN": {"on_each_member's_sign": {"agree": 5, "disagree": 0, "too_close_to_tell": 2}, "on_each_pair's_order": {"agree": 17, "disagree": 0, "too_close_to_tell": 4}, "mean_difference": 0.0329, "mean_absolute_difference_as_percent_of_the_mean_size": 7.1, "mean_absolute_difference_in_changes_between_members_as_percent_of_their_mean_size": 7.8}}}]}